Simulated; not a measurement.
{"formula": "La2PdSi3", "space_group": "P6/mmm", "property": "plasma frequency and Fermi velocity", "method": {"name": "r²SCAN", "program": "The DFT code and BoltzTraP2 26.3.1", "known_error": "In our tests on 28 metals, its plasma frequencies missed the measured ones by 13% in the median and were mostly too high, most of all in the magnets Fe and FeSn, at 1.7 and 2.6 times the measured."}, "notes": ["BoltzTraP2 interpolated the bands from 176 irreducible k-points. The sums over the Fermi surface are at 300 K, without spin–orbit coupling. The plasma frequency is Drude's, unscreened. All electrons are taken to have one mean free path λ, which isn't calculated. Correlations that make electrons heavier are left out."], "caution": "The crystal's structure or ground state is in some doubt; see the notes after the results.", "values": {"plasma_frequency_eV": 2.95, "rms_fermi_velocity_1e5_m_per_s": 3.78, "resistivity_times_mean_free_path_1e-16_ohm_m2": 22.5, "lowest_plasma_frequency_eV": 2.94, "highest_plasma_frequency_eV": 2.95, "resistivity_times_mean_free_path_along_best_axis_1e-16_ohm_m2": 21.5, "resistivity_times_mean_free_path_along_worst_axis_1e-16_ohm_m2": 23.0}, "structure": {"cell": {"a": 8.319, "c": 4.412}, "sites": [["La", "1a", 0, 0, 0], ["La", "3f", 0.5, 0, 0], ["Pd", "2d", "1/3", "2/3", 0.5], ["Si", "6m", 0.1654, 0.3308, 0.5]], "relaxed_in": "r²SCAN", "starting_structure": "a guess, made by putting other elements into another crystal's structure, and relaxing or resizing it with learned potentials"}, "ground_state": {"method": "r²SCAN", "program": "dft", "energy_above_hull_meV_per_atom": 0, "magnetic_order": "none"}, "notes_on_the_results": {"notes": ["The plasma frequency is 2.94 eV in the ab plane and 2.95 along c, with a root mean square of 2.95. On their own k-mesh, these sums have 0.51 states per eV and atom at the Fermi level.", "The resistivity times λ is 23.0 × 10⁻¹⁶ Ω m² in the ab plane and 21.5 along c, with a harmonic mean of 22.5.", "The remaining notes are on the crystal's structure and ground state.", "Learned potentials relaxed some other structures of this formula and put them higher, and DFT didn't calculate them, so one may still be lower."]}, "run_times": {"this_property": ["r²SCAN single point with band energies (12 atoms, 225 k-points, bands at 42 k-points): 21 s on 4 vCPUs (AMD EPYC).", "r²SCAN single point with band energies, 4 runs (12 atoms, 225 k-points): from 10 s (bands at 80 k-points) to 21 s (bands at 320 k-points) on 16 vCPUs (AMD EPYC), summing to 61 s.", "BoltzTraP2, band interpolation and Boltzmann transport, 3 runs (12 atoms, 5 bands): from 3 s (80 irreducible k-points) to 4 s (42 irreducible k-points) on 4 vCPUs (AMD EPYC), summing to 10 s.", "Together these used 18 vCPU-minutes."]}}